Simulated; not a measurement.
{"formula": "Sc2PdSi", "space_group": "Amm2", "property": "Bader charges", "method": {"name": "r²SCAN, with Bader's analysis of the density", "program": "our DFT code", "known_error": "In our tests on over 100 crystals, our DFT code's and VASP's mean charges of an element differed by 0.01 e in the median, and by about 0.3 e at most, in perchlorates, where our DFT code's match a calculation with all the electrons."}, "notes": ["A Bader charge is not an oxidation state: in a salt it's usually smaller, and in an alloy it also counts how the atoms share the space.", "Our own script averages the atoms' charges, and gives any maximum of the density on a bond between two like atoms of a non-metal or metalloid to those atoms.", "Electrons between the atoms, as in an electride, count as an atom's unless the density has a maximum there."], "values": {"mean_charges_e": {"Sc": 1.58, "Pd": -1.69, "Si": -1.46}, "mean_basin_volumes_Å3": {"Sc": 11.5, "Pd": 26.3, "Si": 25.1}}, "structure": {"cell": {"a": 4.165, "b": 3.513, "c": 10.189}, "sites": [["Sc", "2a", 0, 0, 0], ["Sc", "2b", 0.5, 0, 0.288], ["Pd", "2a", 0, 0, 0.7201], ["Si", "2b", 0.5, 0, 0.5646]], "relaxed_in": "r²SCAN", "starting_structure": "a guess, made by putting other elements into a known structure and scaling its cell"}, "ground_state": {"method": "r²SCAN", "program": "our DFT code", "energy_above_hull_meV_per_atom": 42, "magnetic_order": "none"}, "run_times": {"this_property": ["Our DFT code, r²SCAN single point with Bader charges (4 atoms, 3,000 k-points): 40 s on 4 vCPUs (AMD EPYC)."]}}